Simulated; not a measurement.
{"formula": "Ra2PoO4", "space_group": "I4/mmm", "property": "band gap", "method": {"name": "HSE06, without phonons or spin–orbit coupling, but for the values that name the coupling", "program": "dft", "known_error": "We have no test against measurement on compounds of Po or At, and in our tests on 56 of Tl, Pb or Bi, HSE06 without spin–orbit coupling missed the measured gap by 0.5 eV on average, and was usually too wide."}, "notes": ["The change that spin–orbit coupling makes to the gap is from HSE06 made self-consistent with it.", "The gap with the coupling is the one to compare with measurement.", "In our tests on 16 gaps under 4 eV, HSE06 with the coupling was 0.2 eV narrower than measured on average, and it can be 1 eV narrower in an ionic crystal.", "Coordinates of k are in the reciprocal axes of the conventional cell.", "The remaining notes are on the crystal's structure and ground state.", "Rough estimates, from structures that learned potentials relaxed, put some other structures of this formula higher, and DFT didn't calculate them.", "Nearly all the compounds of Po and Ra from which the hull is built are copies of like elements' compounds, so a missing competing phase is likelier than usual.", "The ground state's two gaps alone don't show whether spin–orbit coupling has inverted the bands."], "caution": "Some of these results are doubtful; see the notes after them.", "structure": {"cell": {"a": 4.442, "c": 13.953}, "sites": [["Ra", "4e", 0, 0, 0.3528], ["Po", "2a", 0, 0, 0], ["O", "4c", 0, 0.5, 0], ["O", "4e", 0, 0, 0.1626]], "relaxed_in": "r²SCAN", "starting_structure": "a guess, made by putting other elements into another crystal's structure, with its cell estimated from like compounds, by learned potentials and a fit to DFT's volumes"}, "values": {"band_gap_eV": 0.94, "gap_type": "direct", "valence_top_at": "zone-boundary point k = (0.5, 0.5, 0)", "conduction_bottom_at": "zone-boundary point k = (0.5, 0.5, 0)", "least_direct_gap_eV": 0.94, "band_gap_with_spin_orbit_eV": 0.19, "least_direct_gap_with_spin_orbit_eV": 0.19}, "ground_state": {"method": "r²SCAN", "program": "dft", "energy_above_hull_meV_per_atom": 0, "band_gap_eV": 0.6, "band_gap_with_spin_orbit_eV": 0.33, "magnetic_order": "none"}, "notes_on_the_results": {"notes": ["In so narrow a gap the coupling may have inverted the bands, which this calculation doesn't check."]}, "run_times": {"this_property": ["HSE06 single point with band energies (7 atoms, 147 k-points, bands at 2 k-points): 16 s on 16 vCPUs (Intel Xeon).", "HSE06+SOC single point with band energies (7 atoms, 147 k-points, bands at 2 k-points): 2.6 h on 32 vCPUs (Intel Xeon).", "Together these used 83 vCPU-hours."]}}